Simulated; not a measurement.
{"series": "The size of vanadium on a site of Al in crystals with a gap, at the charge +2", "what_changes": "the host", "about": "These values are gathered from the members' own records, and the series may have further members that aren't given here. A pair of members is compared in the methods that have both. The methods disagree on it if two put it in opposite orders, each by more than any stated margin, and it's otherwise too close to tell if one is within that margin. Signs are counted likewise. A percentage is null where the mean size is within the margin. Agreement between methods doesn't show that they're right.", "quantities": [{"quantity": "the relaxation volume with the Fermi level tied to the conduction band's edge, in Å³", "methods_and_checks": ["Plane-wave PAW DFT, from supercells' stresses, with each method on its own lattice. Against measurements, and as a share of their mean size, HSE06 missed the volumes of 12 dopants in Si, Ge, GaAs and diamond by 20% on average, the pressure shifts of 16 levels in Si, Ge, GaAs and InP by 19%, and the traceless dipoles of 6 defects in Si and diamond by 26%, with every clear sign right. Most of those levels' shifts are largely the band's own. No other host was checked, and so no oxide or nitride."], "members": [{"member": "rhombohedral LaAlO3", "HSE06": -0.7, "DD-r²SCAN": -0.4, "r²SCAN": 0.7}, {"member": "wurtzite AlN", "HSE06": 15.1, "DD-r²SCAN": 15.1, "r²SCAN": 15.1}], "agreement": {"margin": 0.7, "all methods": {"on_each_member's_sign": {"agree": 1, "disagree": 0, "too_close_to_tell": 1}, "on_each_pair's_order": {"agree": 1, "disagree": 0}}, "DD-r²SCAN against HSE06": {"on_each_member's_sign": {"agree": 1, "disagree": 0, "too_close_to_tell": 1}, "on_each_pair's_order": {"agree": 1, "disagree": 0}, "mean_difference": 0.15, "mean_absolute_difference_as_percent_of_the_mean_size": 1.9, "mean_absolute_difference_in_changes_between_members_as_percent_of_their_mean_size": 1.9}, "r²SCAN against HSE06": {"on_each_member's_sign": {"agree": 1, "disagree": 0, "too_close_to_tell": 1}, "on_each_pair's_order": {"agree": 1, "disagree": 0}, "mean_difference": 0.7, "mean_absolute_difference_as_percent_of_the_mean_size": 8.9, "mean_absolute_difference_in_changes_between_members_as_percent_of_their_mean_size": 8.9}}}]}